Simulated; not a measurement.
{"film": "amorphous In–Ga oxide (In:Ga = 1:1)", "defect": "one H in an oxygen vacancy", "series": "Single H atoms in oxygen vacancies in amorphous In–Ga oxide (In:Ga = 1:1), from site to site", "method": "Plane-wave PAW DFT in our DFT code, at the one k-point (¼, ¼, ¼) and at the film's own fixed lattice. r²SCAN found the structures, with the middle of a smooth cutoff at 330 eV in the searches and then at 540 eV. HSE06, DD-PBE0 and HISS are single points at those structures, at 510 eV. DD-PBE0 has 1/ε∞ = 0.275 of exact exchange, by the film's calculated ε∞, and HISS is a double range-separated hybrid. An even number of electrons was relaxed without spin, and then tested for a lower magnetic state in r²SCAN, but in the hybrids only at saddles with a narrow gap. \"HSE06, relaxed\" is no single point, but has each structure converged again in HSE06. At each charge DFT relaxed starting structures about the site, and for a full shell that stayed there a learned potential proposed more. The lowest form at the site was taken, which needn't be the lowest in the cell. Where hops were searched, it then settled, step by step, into any lower minimum that it reaches with its electrons kept, either over less than 0.2 eV or, if that minimum is no hop away, by a way no higher than its lowest hop. Values are for the settled form unless they say otherwise. Only forms with the H on metal were searched, and a hydroxyl beside trapped electrons may lie lower. Further electrons count as the defect's if a metal within 4.2 Å of the H has a good share of them, so their trap may be a new bond beside it. Some starts at −1 moved metals or an O by 1 to 3 Å to make room for one, and how fast such a form arises is unknown. The learned potential followed up only the first round of those starts, and only where that gave a new or lower form. A hop moves an O or H by over 1.5 Å to another site, or changes what an H is bonded to. It keeps any trapped electrons at every minimum and saddle on its way, and in r²SCAN has a barrier back of at least 0.15 eV. Its barrier is r²SCAN's highest saddle over the start, with no zero-point energy or correction for images. Where it has several, those within 0.1 eV of that one were tested too, and some lower ones, as where its prefactor is large. Its rate adds the waiting time over any of them that lengthens the wait by a quarter or more in some method. An untested one may still be the slowest. A rate is along that one way, and counts no time in any minimum but the start. A hop's end may fall further. A single hop may be undone, so these aren't the activation energies of diffusion. Climbing-image nudged elastic bands (NEBs) ran towards the likeliest neighbouring minima. A saddle was sought at each hump, and any that converged was relaxed down both sides, until saddles, or NEBs with no hump, joined the two ends, or a few rounds had run. The lowest hops found are given, with each sort of end in turn. Rates are from harmonic transition-state theory with quantum modes and no thermal expansion, times Skodje and Truhlar's tunnelling factor for a parabolic barrier. A prefactor is one saddle's rate divided by exp(−barrier/kT), so it includes the zero-point energy, which the barrier leaves out. Every method's rate has r²SCAN's prefactor, in which any other mode within 15 cm⁻¹ of zero counts as 15. The modes are the whole cell's, at the lower cutoff. Structures and charges are r²SCAN's. In, Ga and Zn count as bonded to O within 2.65, 2.35 and 2.5 Å, and to H within 2.45, 2.2 and 2.25. A bond to O is broken or made if it passes that by 0.15 Å on both sides. Coordinates are in Å from the O, the vacant site, the H or the middle of two H.", "film's_making": "The film is modelled by 8 cubic, periodic and stoichiometric cells of 180 atoms, with no surface and no hydrogen of their own. A learned potential cooled each from a melt, at 10 K/ps from 1,900 to 700 K, at no pressure. r²SCAN relaxed the cells to zero pressure, though a cube keeps a shear stress of about 1 GPa, and aged them: it put a vacancy (neutral, and +2) or a proton at each O, or a hydride beside each metal atom, relaxed, undid that and relaxed again, and kept any form that was over 0.04 eV lower with no O–O or metal–metal bond. A wider search can still find lower ones. A sputtered or ALD film isn't made so, and its structure may differ.", "known_errors": "At 34 sites r²SCAN's search was repeated with twice the effort and another seed. Of their 50 lowest barriers, 37 stayed within 0.05 eV. The rest moved by a median of 24%, and three several-fold, mostly as the defect began in another form. At the full cutoff and with opposite finite differences, 12 hops' r²SCAN prefactors moved by 0.08 of a decade (root mean square; 20%), but the harmonic approximation itself wasn't tested. Converged again in cells eight times as large, in r²SCAN at the lower cutoff, 61 barriers moved by 0.10 eV (root mean square; 12% of their mean), and most where the defect rearranges the film widely. Nine more had saddles whose filled level lay over r²SCAN's conduction edge or within 0.3 eV of it, and at least four of those ionised. Even with their electrons kept at the defect, the nine fell by 25% on average (17% in HSE06 at those structures), and two by over 75%. At the same structures, 31 r²SCAN barriers differed in VASP by 0.05 eV (root mean square; 6%). Against the RPA at the same structures, 36 barriers of defects with H were on average 12% lower in r²SCAN, and 7 to 8% in HSE06 and DD-PBE0, while HISS's scattered by 12%. For 24 of bare vacancies, the root mean square difference was 5% in HSE06 and DD-PBE0, 10% in r²SCAN and 14% in HISS.", "lab_check": "We found no measured barrier or rate that is known to be this defect's, so these values are unchecked. Models of films' anneals and transistors' drift that were built on like calculations have missed their tests against measurements.", "cell": {"atoms": "In36 Ga36 O108", "side_Å": 13.26, "film's_density_g/cm³": 6.02}, "site": "cell 7, site 116 (Ga3), an O that was chosen at random, apart from its cell's others", "charges": [{"charge": "+1", "start": {"vacant_O_site_in_the_perfect_film": {"its_metals_(and_how_many_O_each_has)": "Ga at 1.85 Å (4 O), Ga at 1.88 Å (4 O), Ga at 2.04 Å (5 O)", "Bader_charge_e": -1.33, "electron's_potential_energy_over_the_mean_at_O_eV": -0.17}, "hydrogen_is": "H on metal", "hydrogen": [{"nearest_O_Å": 2.517, "its_metals": "Ga at 1.67 Å (3 O), Ga at 1.89 Å (4 O)", "Bader_charge_e": -0.48}]}, "search": "36 relaxations at neighbouring places, 28 NEBs and 35 saddles", "ionising": "It can give electrons to the conduction band, as it becomes a hydroxyl. In r²SCAN the lowest such way found has its top 2.28 eV over the start. That is only an upper bound, and has no rate, since the band lies well over its true edge at this k-point.", "hops": [{"hop": "from H on metal to a hydroxyl", "saddles_on_the_way": 2, "H_moves_Å": [1.6], "film's_change": {"furthest_move": "O by 1.02 Å", "move_over_0.5_Å": "2 O and 2 Ga", "bonds_broken": "1 Ga–O", "bonds_made": "2 Ga–O"}, "saddle": {"its_unstable_mode_moves_most": "H", "hydrogen": [{"nearest_O_Å": 1.426, "next_O_Å": 2.56, "between_those_O_Å": 2.86, "nearest_O's_metals": "Ga at 2.00 Å (5 O), In at 2.20 Å (5 O)", "its_metals": "Ga at 1.95 Å (3 O), Ga at 2.02 Å (3 O)", "Bader_charge_e": -0.1}], "atoms_within_3.5_Å_of_the_moving_H_xyz": "H 0.00 0.00 0.00; O 0.54 -1.03 -0.83; Ga -0.90 1.67 -0.45; Ga 0.22 0.29 1.99; Ga 2.10 0.20 -1.02; O 2.38 0.32 0.91; O -1.85 0.85 -1.81; In -2.11 -1.23 -1.61; O 1.31 0.83 -2.63; In 0.25 -3.09 -0.12; O 0.99 -1.26 2.66; O -1.50 -0.06 2.72; O -2.15 2.26 0.86; O -3.13 -0.61 0.70; O -0.01 3.19 -1.01", "imaginary_wavenumber_cm⁻¹": 1294}, "end": {"hydrogen_is": "a hydroxyl", "hydrogen": [{"nearest_O_Å": 0.98, "next_O_Å": 2.71, "between_those_O_Å": 3.36, "nearest_O's_metals": "Ga at 2.12 Å (5 O), In at 2.27 Å (5 O), In at 2.58 Å (5 O)", "Bader_charge_e": 0.5}], "trapped_electrons": {"of_the_highest_filled_level": "Ga with 3 O has 19% (and gains 0.66 e), Ga with 3 O has 16% (and gains 0.55 e)", "closest_of_those_metals": "Ga–Ga at 2.73 Å, against 3.32 in the perfect film"}}, "end_over_the_start_eV": {"r²SCAN": 0.43, "HSE06": 0.42, "DD-PBE0": 0.45, "HISS": 0.66, "HSE06, relaxed": 0.4}, "barrier_eV": {"r²SCAN": 1.2, "HSE06": 1.31, "DD-PBE0": 1.37, "HISS": 1.65, "HSE06, relaxed": 1.3}, "barrier's_range_across_methods": {"eV": 0.45, "percent_of_their_mean": 33}, "zero-point_change_eV": -0.13, "rates": {"100 °C": {"prefactor_THz": 7300.0, "log10_of_the_rate_per_second": {"r²SCAN": -0.4, "HSE06": -1.9, "DD-PBE0": -2.6, "HISS": -6.4, "HSE06, relaxed": -1.8}, "range_in_decades": 6.1, "H's_rate_over_D's": 4.2}, "250 °C": {"prefactor_THz": 1800.0, "log10_of_the_rate_per_second": {"r²SCAN": 3.7, "HSE06": 2.6, "DD-PBE0": 2.1, "HISS": -0.6, "HSE06, relaxed": 2.7}, "range_in_decades": 4.3, "H's_rate_over_D's": 2.2}, "400 °C": {"prefactor_THz": 1100.0, "log10_of_the_rate_per_second": {"r²SCAN": 6.0, "HSE06": 5.2, "DD-PBE0": 4.8, "HISS": 2.7, "HSE06, relaxed": 5.3}, "range_in_decades": 3.4, "H's_rate_over_D's": 1.8}}, "notes": ["Its prefactor is unusually large, as the modes are much softer at the saddle. The harmonic rate may be too high, or another of its saddles may limit it."]}, {"hop": "from H on metal to a hydroxyl", "saddles_on_the_way": 2, "H_moves_Å": [2.41], "film's_change": {"furthest_move": "O by 0.63 Å", "move_over_0.5_Å": "2 O and 1 In", "bonds_broken": "1 In–O and 1 Ga–O", "bonds_made": "1 In–O and 1 Ga–O"}, "saddle": {"its_unstable_mode_moves_most": "H", "hydrogen": [{"nearest_O_Å": 1.371, "next_O_Å": 2.67, "between_those_O_Å": 2.94, "nearest_O's_metals": "Ga at 1.80 Å (4 O), In at 2.09 Å (4 O)", "its_metals": "Ga at 1.83 Å (3 O), Ga at 2.15 Å (3 O)", "Bader_charge_e": -0.07}], "atoms_within_3.5_Å_of_the_moving_H_xyz": "H 0.00 0.00 0.00; O -1.17 0.67 0.26; Ga 0.57 -0.04 -1.74; Ga 1.09 -1.22 1.41; Ga -2.02 -0.68 1.11; O -0.65 -1.63 2.01; O 1.45 0.36 2.36; O 1.01 1.76 -1.95; O -0.91 -0.75 -2.60; Ga 1.67 2.06 1.53; O -2.28 -2.17 -0.01; In -1.66 2.65 0.69; O 0.31 3.17 0.89; O 2.98 1.53 0.27; O 1.96 -0.81 -2.75; O 3.20 -1.31 0.30", "imaginary_wavenumber_cm⁻¹": 1319}, "end": {"hydrogen_is": "a hydroxyl", "hydrogen": [{"nearest_O_Å": 0.968, "next_O_Å": 2.58, "between_those_O_Å": 2.91, "nearest_O's_metals": "Ga at 1.85 Å (4 O), In at 2.21 Å (5 O)", "Bader_charge_e": 0.55}], "trapped_electrons": {"of_the_highest_filled_level": "Ga with 3 O has 20% (and gains 0.65 e), Ga with 3 O has 19% (and gains 0.59 e)", "closest_of_those_metals": "Ga–Ga at 2.94 Å, against 3.32 in the perfect film"}}, "end_over_the_start_eV": {"r²SCAN": 0.56, "HSE06": 0.53, "DD-PBE0": 0.56, "HISS": 0.74, "HSE06, relaxed": 0.52}, "barrier_eV": {"r²SCAN": 1.34, "HSE06": 1.38, "DD-PBE0": 1.42, "HISS": 1.61, "HSE06, relaxed": 1.37}, "barrier's_range_across_methods": {"eV": 0.27, "percent_of_their_mean": 19}, "zero-point_change_eV": -0.08, "rates": {"100 °C": {"prefactor_THz": 1000.0, "log10_of_the_rate_per_second": {"r²SCAN": -3.1, "HSE06": -3.6, "DD-PBE0": -4.2, "HISS": -6.8, "HSE06, relaxed": -3.5}, "range_in_decades": 3.7, "H's_rate_over_D's": 4.4}, "250 °C": {"prefactor_THz": 280.0, "log10_of_the_rate_per_second": {"r²SCAN": 1.5, "HSE06": 1.2, "DD-PBE0": 0.8, "HISS": -1.1, "HSE06, relaxed": 1.3}, "range_in_decades": 2.6, "H's_rate_over_D's": 2.3}, "400 °C": {"prefactor_THz": 180.0, "log10_of_the_rate_per_second": {"r²SCAN": 4.2, "HSE06": 3.9, "DD-PBE0": 3.6, "HISS": 2.2, "HSE06, relaxed": 4.0}, "range_in_decades": 2.0, "H's_rate_over_D's": 1.9}}}, {"hop": "H moves among the metals", "saddles_on_the_way": 1, "H_moves_Å": [3.46], "film's_change": {"furthest_move": "O by 0.78 Å", "move_over_0.5_Å": "2 O", "bonds_broken": "1 In–O", "bonds_made": "1 Ga–O"}, "saddle": {"its_unstable_mode_moves_most": "H", "hydrogen": [{"nearest_O_Å": 2.326, "its_metals": "Ga at 1.89 Å (4 O), Ga at 2.06 Å (5 O), In at 2.33 Å (4 O)", "Bader_charge_e": -0.49}], "atoms_within_3.5_Å_of_the_moving_H_xyz": "H 0.00 0.00 0.00; Ga -1.18 -1.35 -0.61; Ga 1.78 1.05 0.03; O -0.93 -0.26 -2.12; In -1.25 1.62 -1.11; O 2.19 -0.63 1.00; O 0.63 2.33 -0.81; O 0.02 -2.56 0.20; O 0.93 1.35 2.11; O -1.87 1.72 0.95; O -2.55 -1.07 0.72; Ga 1.81 -2.26 0.31; Ga 1.63 -0.24 2.83; O 3.11 0.48 -1.34; Ga -0.79 2.36 2.46", "imaginary_wavenumber_cm⁻¹": 251}, "end": {"hydrogen_is": "H on metal", "hydrogen": [{"nearest_O_Å": 2.23, "its_metals": "Ga at 1.66 Å (4 O), In at 1.89 Å (4 O)", "Bader_charge_e": -0.41}]}, "end_over_the_start_eV": {"r²SCAN": 1.78, "HSE06": 1.79, "DD-PBE0": 1.82, "HISS": 1.95}, "barrier_eV": {"r²SCAN": 2.18, "HSE06": 2.24, "DD-PBE0": 2.26, "HISS": 2.43, "HSE06, relaxed": 2.23}, "barrier's_range_across_methods": {"eV": 0.25, "percent_of_their_mean": 11}, "zero-point_change_eV": -0.05, "rates": {"100 °C": {"prefactor_THz": 28.0, "log10_of_the_rate_per_second": {"r²SCAN": -16.0, "HSE06": -16.8, "DD-PBE0": -17.1, "HISS": -19.4, "HSE06, relaxed": -16.7}, "range_in_decades": 3.4, "H's_rate_over_D's": 1.4}, "250 °C": {"prefactor_THz": 21.0, "log10_of_the_rate_per_second": {"r²SCAN": -7.7, "HSE06": -8.2, "DD-PBE0": -8.5, "HISS": -10.1, "HSE06, relaxed": -8.2}, "range_in_decades": 2.4, "H's_rate_over_D's": 1.3}, "400 °C": {"prefactor_THz": 18.0, "log10_of_the_rate_per_second": {"r²SCAN": -3.1, "HSE06": -3.5, "DD-PBE0": -3.7, "HISS": -4.9, "HSE06, relaxed": -3.4}, "range_in_decades": 1.9, "H's_rate_over_D's": 1.2}}, "notes": ["At the end, relaxing in HSE06 led to another structure, with a move of 1.5 Å, so that has no value."]}]}], "note_on_the_runs": "A run of rough relaxations has up to four, with the time of all and the steps of the longest.", "run_times": ["rough r²SCAN relaxations of a search, in our DFT code, 9 runs (180 atoms): 258 to 640 s each on 8 vCPUs (AMD EPYC, Intel Xeon).", "rough r²SCAN bands, with their saddles and descents, in our DFT code, 28 runs (180 atoms): 182 to 2,129 s each on 8 vCPUs (AMD EPYC, Intel Xeon).", "r²SCAN saddle search and single point, in our DFT code, 4 runs (180 atoms): 285 to 372 s each on 8 vCPUs (AMD EPYC).", "single points in HSE06, DD-PBE0, HISS, with the search for lower states, in our DFT code, 6 runs (180 atoms): 38 to 69 s each on one H200.", "HSE06 saddle search and single point, in our DFT code, 3 runs (180 atoms): 31 to 48 s each on one H200.", "r²SCAN relaxation and single point, in our DFT code, 3 runs (180 atoms): 263 to 348 s each on 8 vCPUs (AMD EPYC).", "HSE06 relaxation and single point, in our DFT code, 3 runs (180 atoms): 29 to 32 s each on one H200.", "the whole cell's rough r²SCAN force constants, by finite differences, in our DFT code, 4 runs (180 atoms): 198 to 211 s each on one H200."]}